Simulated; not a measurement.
{"series": "Selective deposition: Mo(PhEt)₂ [bis(ethylbenzene)molybdenum] on a layer of each inhibitor on amorphous Si₃N₄ with 4.3 NH₂ and 4.3 NH per nm²", "what_changes": "the inhibitor", "about": "These values are gathered from the members' own records, and the series may have further members that aren't given here. A pair of members is compared in the methods that have both. The methods disagree on it if two put it in opposite orders, each by more than any stated margin, and it's otherwise too close to tell if one is within that margin. Signs are counted likewise. A percentage is null where the mean size is within the margin. Agreement between methods doesn't show that they're right.", "quantities": [{"quantity": "the whole precursor's adsorption energy on the full layer, in eV", "methods_and_checks": ["Plane-wave PAW DFT on slabs in the DFT code. Learned potentials proposed the structures, r²SCAN+rVV10 converged them, and any other method is a single point on those. Energies have no zero-point terms. Each member has the fastest of its searched reactions, by transition-state theory at 250 °C and 10 Pa, so the sort can change along the series. A product can fall back until its by-product leaves, or until a further step uses it up, which is assumed to take a second. An H atom that splits off an arriving molecule on a metal is assumed not to return. The layer is one packing in a small periodic cell, on an ideal slab, and a missing molecule repeats in every cell. A real layer has a range of gaps, and boundaries and dirt, and can spread aside to make room. A co-reactant can also change it, as by hydrolysing a silane's remaining ligands. So these numbers don't say whether a real film grows. No barrier in a layer has been checked against a measurement. Forty cases on layers were searched again, from another seed and with twice the effort. In r²SCAN+rVV10, 76 bound states moved by 0.06 eV on average (5% of the binding), and three were lower by 0.2 to 0.9 eV. 126 reactions' tops moved by 0.15 eV (13% of their mean distance from the gas's level): 12 were lower by 0.2 to 1.3 eV, and 14 higher by 0.2 to 1.0. So the fastest rate at 250 °C moved over a hundredfold on 17 of 75 faces. Both searches share their potentials and their rules for sites, and can miss the same path. These are calculated steps on ideal slabs, and no forecast of whether or where a film grows, even where the methods agree. A rule that we built on such steps called 22 of 50 published cases of selective deposition rightly (44%), where always saying “no selectivity” gets 25."], "members": [{"member": "AcOH [acetic acid]", "r²SCAN+rVV10": -0.96, "rev-vdW-DF2": -0.83, "optB88-vdW": -1.23, "HSE06-D3(BJ)": -1.0}, {"member": "Hacac [acetylacetone (enol)]", "r²SCAN+rVV10": -0.85, "rev-vdW-DF2": -0.74, "optB88-vdW": -1.11, "HSE06-D3(BJ)": -0.83}, {"member": "butanal", "r²SCAN+rVV10": -1.11, "rev-vdW-DF2": -0.94, "optB88-vdW": -1.38, "HSE06-D3(BJ)": -1.27, "ωB97M-V": -1.31}], "agreement": {"margin": 0.1, "all methods": {"on_each_member's_sign": {"agree": 3, "disagree": 0}, "on_each_pair's_order": {"agree": 2, "disagree": 0, "too_close_to_tell": 1}}, "rev-vdW-DF2 against r²SCAN+rVV10": {"on_each_member's_sign": {"agree": 3, "disagree": 0}, "on_each_pair's_order": {"agree": 2, "disagree": 0, "too_close_to_tell": 1}, "mean_difference": 0.137, "mean_absolute_difference_as_percent_of_the_mean_size": 14.0, "mean_absolute_difference_in_changes_between_members_as_percent_of_their_mean_size": 23.1}, "optB88-vdW against r²SCAN+rVV10": {"on_each_member's_sign": {"agree": 3, "disagree": 0}, "on_each_pair's_order": {"agree": 3, "disagree": 0}, "mean_difference": -0.267, "mean_absolute_difference_as_percent_of_the_mean_size": 27.4, "mean_absolute_difference_in_changes_between_members_as_percent_of_their_mean_size": 3.8}, "HSE06-D3(BJ) against r²SCAN+rVV10": {"on_each_member's_sign": {"agree": 3, "disagree": 0}, "on_each_pair's_order": {"agree": 3, "disagree": 0}, "mean_difference": -0.06, "mean_absolute_difference_as_percent_of_the_mean_size": 7.5, "mean_absolute_difference_in_changes_between_members_as_percent_of_their_mean_size": 69.2}}}, {"quantity": "the energy of the fastest reaction's top on the full layer, from the reactants, in eV", "methods_and_checks": ["Plane-wave PAW DFT on slabs in the DFT code. Learned potentials proposed the structures, r²SCAN+rVV10 converged them, and any other method is a single point on those. Energies have no zero-point terms. Each member has the fastest of its searched reactions, by transition-state theory at 250 °C and 10 Pa, so the sort can change along the series. A product can fall back until its by-product leaves, or until a further step uses it up, which is assumed to take a second. An H atom that splits off an arriving molecule on a metal is assumed not to return. The layer is one packing in a small periodic cell, on an ideal slab, and a missing molecule repeats in every cell. A real layer has a range of gaps, and boundaries and dirt, and can spread aside to make room. A co-reactant can also change it, as by hydrolysing a silane's remaining ligands. So these numbers don't say whether a real film grows. No barrier in a layer has been checked against a measurement. Forty cases on layers were searched again, from another seed and with twice the effort. In r²SCAN+rVV10, 76 bound states moved by 0.06 eV on average (5% of the binding), and three were lower by 0.2 to 0.9 eV. 126 reactions' tops moved by 0.15 eV (13% of their mean distance from the gas's level): 12 were lower by 0.2 to 1.3 eV, and 14 higher by 0.2 to 1.0. So the fastest rate at 250 °C moved over a hundredfold on 17 of 75 faces. Both searches share their potentials and their rules for sites, and can miss the same path. These are calculated steps on ideal slabs, and no forecast of whether or where a film grows, even where the methods agree. A rule that we built on such steps called 22 of 50 published cases of selective deposition rightly (44%), where always saying “no selectivity” gets 25."], "members": [{"member": "AcOH [acetic acid]", "note": "[C₂H₃O₂]* + Mo(PhEt)₂ → [C₂H₃O₂]Mo(PhEt)* + PhEt, where the inhibitor's group is in square brackets. Its top is a constrained structure, and no saddle.", "r²SCAN+rVV10": 1.51, "rev-vdW-DF2": 1.52, "optB88-vdW": 1.11, "HSE06-D3(BJ)": 1.65}, {"member": "Hacac [acetylacetone (enol)]", "note": "[C₅H₇O₂]* + Mo(PhEt)₂ → [C₅H₇O₂]Mo(PhEt)* + PhEt, where the inhibitor's group is in square brackets. Its top is a constrained structure, and no saddle. Its products apart lie higher still.", "r²SCAN+rVV10": 0.99, "rev-vdW-DF2": 1.06, "optB88-vdW": 0.65, "HSE06-D3(BJ)": 1.24}, {"member": "butanal", "note": "Mo(PhEt)₂ → Mo(PhEt)* + PhEt. Its top is a constrained structure, and no saddle.", "rev-vdW-DF2": 0.52, "optB88-vdW": 0.03, "HSE06-D3(BJ)": 0.36, "ωB97M-V": 0.39}]}, {"quantity": "the whole precursor's adsorption energy on the layer with one molecule missing, in eV", "methods_and_checks": ["Plane-wave PAW DFT on slabs in the DFT code. Learned potentials proposed the structures, r²SCAN+rVV10 converged them, and any other method is a single point on those. Energies have no zero-point terms. Each member has the fastest of its searched reactions, by transition-state theory at 250 °C and 10 Pa, so the sort can change along the series. A product can fall back until its by-product leaves, or until a further step uses it up, which is assumed to take a second. An H atom that splits off an arriving molecule on a metal is assumed not to return. The layer is one packing in a small periodic cell, on an ideal slab, and a missing molecule repeats in every cell. A real layer has a range of gaps, and boundaries and dirt, and can spread aside to make room. A co-reactant can also change it, as by hydrolysing a silane's remaining ligands. So these numbers don't say whether a real film grows. No barrier in a layer has been checked against a measurement. Forty cases on layers were searched again, from another seed and with twice the effort. In r²SCAN+rVV10, 76 bound states moved by 0.06 eV on average (5% of the binding), and three were lower by 0.2 to 0.9 eV. 126 reactions' tops moved by 0.15 eV (13% of their mean distance from the gas's level): 12 were lower by 0.2 to 1.3 eV, and 14 higher by 0.2 to 1.0. So the fastest rate at 250 °C moved over a hundredfold on 17 of 75 faces. Both searches share their potentials and their rules for sites, and can miss the same path. These are calculated steps on ideal slabs, and no forecast of whether or where a film grows, even where the methods agree. A rule that we built on such steps called 22 of 50 published cases of selective deposition rightly (44%), where always saying “no selectivity” gets 25."], "members": [{"member": "AcOH [acetic acid]", "r²SCAN+rVV10": -1.07, "rev-vdW-DF2": -0.9, "optB88-vdW": -1.34, "HSE06-D3(BJ)": -1.1, "ωB97M-V": -1.28}, {"member": "Hacac [acetylacetone (enol)]", "r²SCAN+rVV10": -0.94, "rev-vdW-DF2": -0.86, "optB88-vdW": -1.28, "HSE06-D3(BJ)": -0.89}], "agreement": {"margin": 0.1, "all methods": {"on_each_member's_sign": {"agree": 2, "disagree": 0}, "on_each_pair's_order": {"agree": 0, "disagree": 0, "too_close_to_tell": 1}}, "rev-vdW-DF2 against r²SCAN+rVV10": {"on_each_member's_sign": {"agree": 2, "disagree": 0}, "on_each_pair's_order": {"agree": 0, "disagree": 0, "too_close_to_tell": 1}, "mean_difference": 0.125, "mean_absolute_difference_as_percent_of_the_mean_size": 12.4, "mean_absolute_difference_in_changes_between_members_as_percent_of_their_mean_size": 69.2}, "optB88-vdW against r²SCAN+rVV10": {"on_each_member's_sign": {"agree": 2, "disagree": 0}, "on_each_pair's_order": {"agree": 0, "disagree": 0, "too_close_to_tell": 1}, "mean_difference": -0.305, "mean_absolute_difference_as_percent_of_the_mean_size": 30.3, "mean_absolute_difference_in_changes_between_members_as_percent_of_their_mean_size": 53.8}, "HSE06-D3(BJ) against r²SCAN+rVV10": {"on_each_member's_sign": {"agree": 2, "disagree": 0}, "on_each_pair's_order": {"agree": 1, "disagree": 0}, "mean_difference": 0.01, "mean_absolute_difference_as_percent_of_the_mean_size": 4.0, "mean_absolute_difference_in_changes_between_members_as_percent_of_their_mean_size": 61.5}}}, {"quantity": "the energy of the fastest reaction's top on the layer with one molecule missing, from the reactants, in eV", "methods_and_checks": ["Plane-wave PAW DFT on slabs in the DFT code. Learned potentials proposed the structures, r²SCAN+rVV10 converged them, and any other method is a single point on those. Energies have no zero-point terms. Each member has the fastest of its searched reactions, by transition-state theory at 250 °C and 10 Pa, so the sort can change along the series. A product can fall back until its by-product leaves, or until a further step uses it up, which is assumed to take a second. An H atom that splits off an arriving molecule on a metal is assumed not to return. The layer is one packing in a small periodic cell, on an ideal slab, and a missing molecule repeats in every cell. A real layer has a range of gaps, and boundaries and dirt, and can spread aside to make room. A co-reactant can also change it, as by hydrolysing a silane's remaining ligands. So these numbers don't say whether a real film grows. No barrier in a layer has been checked against a measurement. Forty cases on layers were searched again, from another seed and with twice the effort. In r²SCAN+rVV10, 76 bound states moved by 0.06 eV on average (5% of the binding), and three were lower by 0.2 to 0.9 eV. 126 reactions' tops moved by 0.15 eV (13% of their mean distance from the gas's level): 12 were lower by 0.2 to 1.3 eV, and 14 higher by 0.2 to 1.0. So the fastest rate at 250 °C moved over a hundredfold on 17 of 75 faces. Both searches share their potentials and their rules for sites, and can miss the same path. These are calculated steps on ideal slabs, and no forecast of whether or where a film grows, even where the methods agree. A rule that we built on such steps called 22 of 50 published cases of selective deposition rightly (44%), where always saying “no selectivity” gets 25."], "members": [{"member": "AcOH [acetic acid]", "note": "[C₂H₃O₂]* + Mo(PhEt)₂ → [C₂H₃O₂]Mo(PhEt)* + PhEt, where the inhibitor's group is in square brackets. Its top is a constrained structure, and no saddle.", "r²SCAN+rVV10": 0.85, "rev-vdW-DF2": 0.99, "optB88-vdW": 0.42, "HSE06-D3(BJ)": 0.97, "ωB97M-V": 0.94}, {"member": "Hacac [acetylacetone (enol)]", "note": "[C₅H₇O₂]* + Mo(PhEt)₂ → [C₅H₇O₂]Mo(PhEt)* + PhEt, where the inhibitor's group is in square brackets. Its top is a constrained structure, and no saddle.", "r²SCAN+rVV10": 0.41, "rev-vdW-DF2": 0.48, "optB88-vdW": 0.05, "HSE06-D3(BJ)": 0.75}], "agreement": {"margin": 0.1, "all methods": {"on_each_member's_sign": {"agree": 1, "disagree": 0, "too_close_to_tell": 1}, "on_each_pair's_order": {"agree": 1, "disagree": 0}}, "rev-vdW-DF2 against r²SCAN+rVV10": {"on_each_member's_sign": {"agree": 2, "disagree": 0}, "on_each_pair's_order": {"agree": 1, "disagree": 0}, "mean_difference": 0.105, "mean_absolute_difference_as_percent_of_the_mean_size": 16.7, "mean_absolute_difference_in_changes_between_members_as_percent_of_their_mean_size": 15.9}, "optB88-vdW against r²SCAN+rVV10": {"on_each_member's_sign": {"agree": 1, "disagree": 0, "too_close_to_tell": 1}, "on_each_pair's_order": {"agree": 1, "disagree": 0}, "mean_difference": -0.395, "mean_absolute_difference_as_percent_of_the_mean_size": 62.7, "mean_absolute_difference_in_changes_between_members_as_percent_of_their_mean_size": 15.9}, "HSE06-D3(BJ) against r²SCAN+rVV10": {"on_each_member's_sign": {"agree": 2, "disagree": 0}, "on_each_pair's_order": {"agree": 1, "disagree": 0}, "mean_difference": 0.23, "mean_absolute_difference_as_percent_of_the_mean_size": 36.5, "mean_absolute_difference_in_changes_between_members_as_percent_of_their_mean_size": 50.0}}}]}